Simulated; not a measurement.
{"material": "Fm-3m Ir(111) on P-6m2 InSe(0001)", "family": "metals on semiconductors and insulators", "design": {"substrate": "InSe P-6m2", "film": "Ir", "fit": 1}, "method": "One abrupt interface between two stoichiometric slabs in vacuum, at 0 K, with the film strained to the substrate. Indices are on the axes of each space group's standard setting. Each crystal was relaxed beforehand in r²SCAN+rVV10 in VASP. The learned potential PET-MAD ranked its faces and endings, and with D3 chose the arrangement, and but for magnetic metals and some other magnets set the film's thinning and inner displacements and each slab's far face, which DFT holds as they are. r²SCAN+rVV10 in our DFT code (PAW, 480 eV, dipole correction) relaxed up to 6 Å on each side of the interface, and the same atoms of each slab alone, for up to three pairs of endings. The values are those of the pair with the highest work of separation less the cost of its two cuts, which is the potential's less what the bare slabs gain in DFT. Band edges are those of the unstrained bulk crystals in HSE06, plus any spin–orbit shift from r²SCAN in VASP, lined up by the atoms' potentials in each slab's middle, and followed to the interface along any field there.", "check_against_measurements": {"summary": "The barriers were compared with published measurements on 249 pairs, whatever face was measured and with a pair's two barriers related by its measured gap, and were 0.45 eV off for electrons and 0.53 for holes (root mean square), with the largest misses on wide gaps. Their differences between two substrates under one metal beat predicting none, though for electrons only narrowly without the gaps of over 5 eV, but those between two metals on one substrate didn't: they were 0.44 eV off against 0.38, though 70% of those measured at 0.2 eV or more had the right sign. The works were compared with those of 62 pairs, mostly from liquid drops on ceramics or glass and then raised by 28% (the median by which the solid metals' calculated surface energies exceed their liquids' measured surface tensions), and were 0.76 J/m² too high on average, most of all on nitrides, SiC and diamond, and their differences were worse than predicting none (1.04 against 0.54 J/m²). The dipole is unchecked. Where two metals' barriers were calculated to differ by 0.65 eV or more, the measured difference was typically a third of that, so a ranking of metals is the calculation's, and may not hold in real contacts. The 25 electron barriers that were calculated at 0.6 eV or less, with 1.5 eV or more for holes, were 0.5 eV too low on average. About a fifth of the library was added after this comparison: most of its magnets, ordered alloys and semimetals, every crystal of over 24 atoms, and those with Pr, Nd or a noble gas. Eleven electron barriers with those metals, seven of them Cr's, were then 0.77 eV off, or 0.43 without Cr on BN, which was 2.2 eV too low. Three more were stopped unfinished.", "properties": {"electron barrier": {"bar": "missed, with an error in a change of substrate of 0.63 eV, against a bar of 0.40 and 1.31 for predicting no change", "least_change_taken_as_resolved": "0.65 eV"}, "hole barrier": {"bar": "missed, with an error in a change of substrate of 0.80 eV, against a bar of 0.40 and 1.71 for predicting no change", "least_change_taken_as_resolved": "0.8 eV"}}, "failed": {"a barrier's change between two metals on one substrate": "an error of 0.44 eV, against a bar of 0.40 and 0.38 for predicting no change", "work of separation": "an error in a change of 1.04 J/m², against a bar of 0.45 and 0.54 for predicting no change"}}, "known_limit": "Against measurements of liquid metals on crystals with a gap, this method's works of separation did worse than predicting no change. They are those of ideal, clean faces, and can be many times the measured ones, above all on diamond, SiC and nitrides.", "warnings": ["Nothing tests how far the two crystals would react in time, or whether this interface could be grown. Other faces, endings or oxygen contents can give very different values."], "caution": "Some of these results are doubtful; see the notes after them.", "substrate": {"formula": "InSe", "space_group": "P-6m2", "lattice_lengths_A": [4.026, 4.026, 16.891], "face": "(0001)", "cells_in_the_ending": 1, "outer_planes_before_relaxing": "Se, In at 1.3 Å", "on_the_relaxed_bare_face": "each element's outermost atom lies at a depth of 0.0 Å for Se and 1.3 Å for In", "hse06_gap_eV": 1.1, "r2scan_rvv10_gap_without_spin_orbit_coupling_eV": 0.79, "spin_orbit_coupling_included": true, "bare_ionisation_energy_eV": 5.66, "bare_electron_affinity_eV": 4.56}, "film": {"formula": "Ir", "space_group": "Fm-3m", "lattice_lengths_A": [3.833, 3.833, 3.833], "face": "(111)", "cells_in_the_ending": 1, "outer_planes_before_relaxing": "Ir, Ir at 2.2 Å", "note": "The lattice lengths are the unstrained crystal's, and the bare levels the strained film's.", "bare_work_function_eV": 5.64}, "fit": "9 cells of Ir(111) on 4 of InSe(0001), with [01-1] along [11-20], in 56.1 Å² and 118 atoms; the film is strained by −1.0% and −1.0% in the plane and +0.7% along its normal", "values": {"electron_barrier_eV": 0.11, "hole_barrier_eV": 0.99, "work_of_separation_J_per_m2": 0.85, "shortest_distance_across_A": 2.55, "interface_dipole_eV": 0.97}, "standard_errors": {"electron_barrier_eV": 0.2, "hole_barrier_eV": 0.2, "interface_dipole_eV": 0.2}, "definitions": {"electron_barrier_eV": "The substrate's conduction edge less the Fermi level.", "hole_barrier_eV": "The Fermi level less the substrate's valence edge.", "work_of_separation_J_per_m2": "The energy to part the interface into two relaxed slabs, with the film still strained.", "shortest_distance_across_A": "The shortest distance between an atom of the substrate and one of the film.", "interface_dipole_eV": "How far joining raises the film's levels against the substrate's, from where a common vacuum level puts them.", "standard_errors": "Rough allowances for tied endings, a field in a slab, charge in r²SCAN's bands or a semimetal's gap on the k-mesh. They aren't statistical, and leave out the method's own error."}, "search": ["the learned potential PET-MAD, with D3's dispersion, relaxed 32 placings, and has a work of separation of 1.02 J/m² for this one", "InSe ends, before relaxing and in one cell of its face, in Se, In at 1.3 Å"], "other_endings": [], "bonding": "shortest distance across 2.55 Å (Ir–Se, the film's atom first); contacts within 1.17 times their covalent radii and 0.7 Å of both atoms' shortest: Ir–Se 10.7 per nm² at 2.55–2.71 Å", "structure": {"cell_A": [[8.052, 0.0, 0.0], [-4.026, 6.973, 0.0], [0.0, 0.0, 57.6]], "symbols": "Se In In Se Se In In Se Se In In Se Se In In Se Se In In Se Se In In Se Se In In Se Se In In Se Se In In Se Se In In Se Se In In Se Se In In Se Se In In Se Se In In Se Se In In Se Se In In Se Ir Ir Ir Ir Ir Ir Ir Ir Ir Ir Ir Ir Ir Ir Ir Ir Ir Ir Ir Ir Ir Ir Ir Ir Ir Ir Ir Ir Ir Ir Ir Ir Ir Ir Ir Ir Ir Ir Ir Ir Ir Ir Ir Ir Ir Ir Ir Ir Ir Ir Ir Ir Ir Ir", "substrate_atoms": 64, "positions_from_the_learned_potential_A": [[0.0, 0.01, 6.69], [0.0, 2.33, 7.96], [0.0, 2.32, 10.75], [0.0, 0.0, 12.01], [2.01, 1.16, 15.14], [0.0, 0.0, 16.4], [0.0, 0.0, 19.19], [2.01, 1.16, 20.46], [0.0, 0.0, 23.58], [0.0, 2.32, 24.85], [0.0, 2.32, 27.64], [0.0, 0.0, 28.9], [2.01, 1.16, 32.03], [8.04, 0.01, 33.32], [8.01, 0.03, 36.2], [2.07, 1.22, 37.36], [-2.01, 3.49, 6.69], [-2.01, 5.82, 7.96], [-2.01, 5.81, 10.75], [-2.01, 3.49, 12.01], [0.0, 4.65, 15.14], [-2.01, 3.49, 16.4], [-2.01, 3.49, 19.19], [0.0, 4.65, 20.46], [-2.01, 3.49, 23.58], [-2.01, 5.81, 24.85], [-2.01, 5.81, 27.64], [-2.01, 3.49, 28.9], [0.0, 4.65, 32.03], [6.04, 3.49, 33.29], [-1.93, 3.48, 36.11], [0.17, 4.56, 37.41], [4.03, 0.01, 6.69], [4.03, 2.33, 7.96], [4.03, 2.32, 10.75], [4.03, -0.0, 12.01], [6.04, 1.16, 15.14], [4.03, -0.0, 16.4], [4.03, -0.0, 19.19], [6.04, 1.16, 20.46], [4.03, -0.0, 23.58], [4.03, 2.32, 24.85], [4.03, 2.32, 27.64], [4.03, -0.0, 28.9], [6.04, 1.16, 32.03], [-0.0, 6.97, 33.29], [0.05, 6.92, 36.11], [5.95, 1.21, 37.54], [2.02, 3.49, 6.69], [2.02, 5.82, 7.96], [2.01, 5.81, 10.75], [2.01, 3.49, 12.01], [4.03, 4.65, 15.14], [2.01, 3.49, 16.4], [2.01, 3.49, 19.19], [4.03, 4.65, 20.46], [2.01, 3.49, 23.58], [2.01, 5.81, 24.85], [2.01, 5.81, 27.64], [2.01, 3.49, 28.9], [4.03, 4.65, 32.03], [2.01, 3.49, 33.2], [2.09, 3.46, 35.93], [4.02, 4.58, 37.36], [0.89, 1.06, 50.91], [0.89, 2.61, 48.74], [-0.46, 1.83, 46.53], [0.89, 1.06, 44.28], [0.91, 2.61, 42.03], [-0.45, 1.83, 39.93], [2.23, 3.38, 50.91], [2.23, 4.93, 48.74], [0.88, 4.15, 46.53], [2.23, 3.38, 44.27], [2.23, 4.9, 42.02], [0.86, 4.17, 39.79], [3.57, 5.71, 50.91], [7.6, 0.28, 48.74], [2.22, 6.48, 46.53], [3.57, 5.69, 44.28], [7.6, 0.28, 42.11], [2.23, 6.47, 39.93], [3.57, 1.06, 50.91], [3.57, 2.61, 48.74], [2.22, 1.83, 46.53], [3.57, 1.06, 44.27], [3.56, 2.6, 41.98], [2.22, 1.81, 39.76], [4.91, 3.38, 50.91], [4.91, 4.93, 48.74], [3.57, 4.15, 46.53], [4.9, 3.38, 44.27], [4.9, 4.92, 42.09], [3.59, 4.16, 39.76], [-1.8, 5.71, 50.91], [2.23, 0.28, 48.74], [-3.14, 6.48, 46.53], [-1.8, 5.7, 44.27], [2.23, 0.29, 42.09], [-3.14, 6.48, 39.94], [6.25, 1.06, 50.91], [6.25, 2.61, 48.74], [4.91, 1.83, 46.53], [6.25, 1.05, 44.28], [6.25, 2.6, 42.1], [4.93, 1.82, 39.85], [-0.46, 3.38, 50.91], [-0.46, 4.93, 48.74], [-1.8, 4.15, 46.53], [-0.45, 3.38, 44.27], [-0.45, 4.92, 42.09], [-1.8, 4.16, 39.94], [0.89, 5.71, 50.91], [4.91, 0.28, 48.74], [-0.46, 6.48, 46.53], [0.89, 5.7, 44.27], [4.91, 0.28, 42.1], [-0.46, 6.48, 39.94]], "relaxed_positions_A": [[0.0, 0.01, 6.69], [0.0, 2.33, 7.96], [0.0, 2.32, 10.75], [0.0, 0.0, 12.01], [2.01, 1.16, 15.14], [0.0, 0.0, 16.4], [0.0, 0.0, 19.19], [2.01, 1.16, 20.46], [0.0, 0.0, 23.58], [0.0, 2.32, 24.85], [0.0, 2.32, 27.64], [0.0, 0.0, 28.9], [2.01, 1.16, 32.03], [8.05, 0.0, 33.31], [8.09, -0.02, 36.14], [2.14, 1.18, 37.36], [-2.01, 3.49, 6.69], [-2.01, 5.82, 7.96], [-2.01, 5.81, 10.75], [-2.01, 3.49, 12.01], [0.0, 4.65, 15.14], [-2.01, 3.49, 16.4], [-2.01, 3.49, 19.19], [0.0, 4.65, 20.46], [-2.01, 3.49, 23.58], [-2.01, 5.81, 24.85], [-2.01, 5.81, 27.64], [-2.01, 3.49, 28.9], [0.0, 4.65, 32.03], [6.04, 3.49, 33.31], [-1.89, 3.33, 36.13], [0.18, 4.55, 37.39], [4.03, 0.01, 6.69], [4.03, 2.33, 7.96], [4.03, 2.32, 10.75], [4.03, 0.0, 12.01], [6.04, 1.16, 15.14], [4.03, 0.0, 16.4], [4.03, 0.0, 19.19], [6.04, 1.16, 20.46], [4.03, 0.0, 23.58], [4.03, 2.32, 24.85], [4.03, 2.32, 27.64], [4.03, 0.0, 28.9], [6.04, 1.16, 32.03], [-0.01, 6.97, 33.31], [0.2, 6.95, 36.14], [6.15, 1.11, 37.73], [2.02, 3.49, 6.69], [2.02, 5.82, 7.96], [2.01, 5.81, 10.75], [2.01, 3.49, 12.01], [4.03, 4.65, 15.14], [2.01, 3.49, 16.4], [2.01, 3.49, 19.19], [4.03, 4.65, 20.46], [2.01, 3.49, 23.58], [2.01, 5.81, 24.85], [2.01, 5.81, 27.64], [2.01, 3.49, 28.9], [4.03, 4.65, 32.03], [2.01, 3.49, 33.23], [2.12, 3.43, 35.96], [4.08, 4.54, 37.36], [0.86, 1.07, 50.93], [0.86, 2.62, 48.75], [-0.49, 1.84, 46.54], [0.85, 1.08, 44.31], [0.86, 2.63, 42.05], [-0.47, 1.84, 39.91], [2.2, 3.4, 50.93], [2.2, 4.95, 48.75], [0.85, 4.17, 46.54], [2.19, 3.4, 44.29], [2.19, 4.93, 42.05], [0.84, 4.18, 39.83], [3.54, 5.72, 50.93], [7.57, 0.3, 48.75], [2.2, 6.49, 46.54], [3.53, 5.72, 44.31], [7.56, 0.3, 42.1], [2.21, 6.48, 39.91], [3.54, 1.07, 50.93], [3.54, 2.62, 48.75], [2.2, 1.84, 46.54], [3.53, 1.08, 44.31], [3.53, 2.62, 42.04], [2.21, 1.81, 39.83], [4.88, 3.4, 50.93], [4.88, 4.95, 48.75], [3.54, 4.17, 46.54], [4.87, 3.4, 44.3], [4.88, 4.94, 42.11], [3.57, 4.17, 39.83], [-1.83, 5.72, 50.93], [2.2, 0.3, 48.75], [-3.17, 6.49, 46.54], [-1.84, 5.72, 44.31], [2.19, 0.3, 42.11], [-3.15, 6.48, 39.95], [6.22, 1.07, 50.93], [6.22, 2.62, 48.75], [4.88, 1.84, 46.54], [6.21, 1.07, 44.32], [6.22, 2.62, 42.11], [4.89, 1.84, 39.89], [-0.49, 3.4, 50.93], [-0.49, 4.95, 48.75], [-1.83, 4.17, 46.54], [-0.49, 3.4, 44.31], [-0.49, 4.94, 42.12], [-1.82, 4.17, 39.95], [0.86, 5.72, 50.93], [4.88, 0.3, 48.75], [-0.49, 6.49, 46.54], [0.85, 5.72, 44.31], [4.88, 0.3, 42.11], [-0.49, 6.48, 39.95]], "largest_force_eV_per_A": 0.064}, "notes_on_the_results": {"warnings": ["The Fermi level has reached r²SCAN's own conduction band, whose carriers hold it back, so the barriers are less sure. The edges are read just behind the relaxed atoms."]}, "run_times": ["structure search with the learned potential PET-MAD and D3 (118 atoms): 108 s on 16 vCPUs (Intel Xeon).", "r²SCAN+rVV10 potentials and edges of a bulk crystal in our DFT code (8 atoms): 7 s on 16 vCPUs (AMD EPYC).", "HSE06 band edges of a bulk crystal in our DFT code (8 atoms): 10 s on 16 vCPUs (AMD EPYC).", "r²SCAN+rVV10 relaxation of a slab in our DFT code, 3 runs (54 to 118 atoms): 30 to 780 s each on 16 vCPUs (AMD EPYC, Intel Xeon).", "r²SCAN+rVV10 single point of a slab in our DFT code (118 atoms): 385 s on 60 vCPUs (Intel Xeon).", "r²SCAN+rVV10 single point of a slab in our DFT code, 2 runs (54 to 64 atoms): 44 to 180 s each on 16 vCPUs (Intel Xeon)."]}